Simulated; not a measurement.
{"formula": "LaAg2O4", "space_group": "C2/c", "property": "band gap", "method": {"name": "HSE06, without phonons or spin–orbit coupling", "program": "dft", "known_error": "We have no test on such magnets, and in our tests on 44 magnetic insulators of 3d metals HSE06 missed the measured gap by 0.7 eV on average."}, "notes": ["HSE06's band edges were sought on its k-mesh, at points where the ground state's bands lie at or near their edges, and where its own levels pointed to a narrower gap. So a place that symmetry doesn't fix is usually taken from those bands, and is only rough.", "Coordinates of k are in the reciprocal axes of the conventional cell.", "The remaining notes are on the crystal's structure and ground state.", "r²SCAN can choose the wrong magnetic order, or give one to a crystal that really has none."], "values": {"band_gap_eV": 1.62, "gap_type": "indirect", "valence_top_at": "near k = (0.43, 0.58, −0.1)", "conduction_bottom_at": "zone-boundary point k = (0, 1, 0)", "least_direct_gap_eV": 1.71, "least_direct_gap_at": "near k = (0.32, 0.65, −0.01)", "sizes_of_the_largest_moments_within_atomic_spheres_μB": {"Ag": 0.46, "O": 0.13}}, "structure": {"cell": {"a": 8.47, "b": 10.373, "c": 6.054, "beta": 133.45}, "sites": [["Ag", "4a", 0, 0, 0], ["Ag", "4c", 0.25, 0.25, 0], ["La", "4e", 0, 0.3754, 0.25], ["O", "8f", 0.1593, 0.181, 0.2086], ["O", "8f", 0.2002, 0.4256, 0.0878]], "relaxed_in": "r²SCAN", "starting_structure": "a guess, made by putting other elements into another crystal's structure, and relaxing or resizing it with learned potentials"}, "ground_state": {"method": "r²SCAN", "program": "dft", "energy_above_hull_meV_per_atom": 0, "band_gap_eV": 0.52, "magnetic_order": "antiferromagnetic"}, "run_times": {"this_property": ["HSE06 single point with band energies (14 atoms, 45 k-points, bands at 10 k-points, spin-polarised): 65 s on 16 vCPUs (AMD EPYC)."]}}